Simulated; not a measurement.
{"material": "P-3m1 La₂O₂Se(0001) on I4/m Ga₂Te₅(100)", "family": "junctions of semiconductors and insulators", "design": {"substrate": "Ga2Te5", "film": "La2O2Se", "fit": 1}, "method": "One abrupt interface between two stoichiometric slabs in vacuum, at 0 K, with the film strained to the substrate. Indices are on the axes of each space group's standard setting. Each crystal was relaxed beforehand in r²SCAN+rVV10 in VASP. The learned potential PET-MAD ranked its faces and endings, and with D3 chose the arrangement, and but for magnetic metals and some other magnets set the film's thinning and inner displacements and each slab's far face, which DFT holds as they are. r²SCAN+rVV10 in our DFT code (PAW, 480 eV, dipole correction) relaxed up to 6 Å on each side of the interface, and the same atoms of each slab alone, for up to three pairs of endings. The values are those of the pair with the highest work of separation less the cost of its two cuts, which is the potential's less what the bare slabs gain in DFT. Band edges are those of the unstrained bulk crystals in HSE06, plus any spin–orbit shift from r²SCAN in VASP, lined up by the atoms' potentials in each slab's middle, and followed to the interface along any field there.", "check_against_measurements": {"summary": "The valence offsets were compared with published measurements on 103 pairs, whatever face was measured, and the conduction offsets on 40, many of them derived from measured gaps. They were 0.91 and 0.93 eV off (root mean square). Half of the valence offsets were within 0.38 eV, but 19 missed by over 1 eV, and the worst by 3.9 eV. Sorted afterwards, those with a face that is said to be made neutral by a partly filled plane, or with a warning of a field, did no better than predicting no change, and those with a gap of over 6 eV were about 1.2 eV off. The work and the dipole are unchecked. About a fifth of the library was added after this comparison: most of its magnets, ordered alloys and semimetals, every crystal of over 24 atoms, and those with Pr, Nd or a noble gas.", "properties": {"valence offset": {"bar": "missed, with a mean error in a change of 0.92 eV, against a bar of 0.35 and 1.76 for predicting no change", "least_change_taken_as_resolved": "0.95 eV"}, "conduction offset": {"bar": "missed, with a mean error in a change of 0.70 eV, against a bar of 0.35 and 1.42 for predicting no change", "least_change_taken_as_resolved": "0.95 eV"}}}, "warnings": ["Nothing tests how far the two crystals would react in time, or whether this interface could be grown. Other faces, endings or oxygen contents can give very different values."], "substrate": {"formula": "Ga2Te5", "space_group": "I4/m", "lattice_lengths_A": [8.016, 8.016, 6.861], "face": "(100)", "cells_in_the_ending": 1, "outer_planes_before_relaxing": "Te₂, Ga₂Te at 1.5 Å, Te₂ at 2.9 Å", "on_the_relaxed_bare_face": "each element's outermost atom lies at a depth of 0.0 Å for Te and 1.4 Å for Ga", "hse06_gap_eV": 1.5, "r2scan_rvv10_gap_without_spin_orbit_coupling_eV": 1.18, "spin_orbit_coupling_included": true, "bare_ionisation_energy_eV": 5.89, "bare_electron_affinity_eV": 4.39}, "film": {"formula": "La2O2Se", "space_group": "P-3m1", "lattice_lengths_A": [4.074, 4.074, 7.153], "face": "(0001)", "cells_in_the_ending": 1, "outer_planes_before_relaxing": "O, La at 0.6 Å, Se at 2.7 Å", "on_the_relaxed_bare_face": "each element's outermost atom lies at a depth of 0.0 Å for O, 0.6 Å for La and 2.7 Å for Se", "note": "The lattice lengths are the unstrained crystal's, and the bare levels the strained film's.", "hse06_gap_eV": 3.26, "r2scan_rvv10_gap_without_spin_orbit_coupling_eV": 2.71, "spin_orbit_coupling_included": true, "bare_ionisation_energy_eV": 4.86, "bare_electron_affinity_eV": 1.6}, "fit": "4 cells of La₂O₂Se(0001) on 1 of Ga₂Te₅(100), with [1-100] along [001], in 55.0 Å² and 102 atoms; the film is strained by −1.6% and −2.8% in the plane and +2.0% along its normal", "values": {"valence_offset_eV": 0.96, "conduction_offset_eV": 2.73, "work_of_separation_J_per_m2": 0.27, "shortest_distance_across_A": 3.33, "interface_dipole_eV": -0.07, "alignment": "staggered (type II), with the lower conduction edge in Ga₂Te₅ and the higher valence edge in La₂O₂Se"}, "standard_errors": {}, "definitions": {"valence_offset_eV": "The film's valence edge less the substrate's.", "conduction_offset_eV": "The film's conduction edge less the substrate's.", "work_of_separation_J_per_m2": "The energy to part the interface into two relaxed slabs, with the film still strained.", "shortest_distance_across_A": "The shortest distance between an atom of the substrate and one of the film.", "interface_dipole_eV": "How far joining raises the film's levels against the substrate's, from where a common vacuum level puts them."}, "search": ["the learned potential PET-MAD, with D3's dispersion, relaxed 32 placings, and has a work of separation of 0.47 J/m² for this one", "Ga₂Te₅ ends, before relaxing and in one cell of its face, in Te₂, Ga₂Te at 1.5 Å, Te₂ at 2.9 Å", "La₂O₂Se ends, before relaxing and in one cell of its face, in O, La at 0.6 Å, Se at 2.7 Å"], "other_endings": [], "bonding": "shortest distance across 3.33 Å (O–Te, the film's atom first); contacts within 1.17 times their covalent radii and 0.7 Å of both atoms' shortest: La–Te 7.3 per nm² at 3.66–4.00 Å", "structure": {"cell_A": [[6.861, 0.0, 0.0], [0.0, 8.016, 0.0], [0.0, 0.0, 60.48]], "symbols": "Te Te Ga Ga Te Te Te Te Te Ga Ga Te Te Te Te Te Ga Ga Te Te Te Te Te Ga Ga Te Te Te Te Te Ga Ga Te Te Te Te Te Ga Ga Te Te Te O La Se La O O La Se La O O La Se La O O La Se La O O La Se La O O La Se La O O La Se La O O La Se La O O La Se La O O La Se La O O La Se La O O La Se La O", "substrate_atoms": 42, "positions_from_the_learned_potential_A": [[3.43, 1.29, 7.68], [6.86, 6.47, 7.6], [1.67, 7.83, 9.01], [5.19, 7.83, 9.01], [3.43, 3.82, 9.28], [6.86, 1.38, 10.39], [3.43, 6.61, 10.6], [6.86, 5.33, 11.55], [3.43, 2.45, 11.69], [5.15, 4.01, 13.04], [1.72, 4.01, 13.04], [0.0, 0.0, 13.04], [3.43, 5.49, 14.41], [0.0, 2.64, 14.53], [3.43, 1.36, 15.57], [0.0, 6.53, 15.69], [1.72, 0.0, 17.05], [5.15, 0.0, 17.05], [3.43, 4.01, 17.05], [0.0, 1.48, 18.41], [3.43, 6.65, 18.53], [0.0, 5.37, 19.57], [3.43, 2.52, 19.69], [5.15, 4.01, 21.06], [1.72, 4.01, 21.06], [0.0, 0.0, 21.06], [3.43, 5.49, 22.42], [0.0, 2.64, 22.54], [3.43, 1.36, 23.58], [0.0, 6.53, 23.7], [1.72, 0.0, 25.07], [5.15, 0.0, 25.07], [3.43, 4.01, 25.07], [6.86, 1.52, 26.47], [3.43, 6.7, 26.57], [0.02, 5.41, 27.51], [3.45, 2.59, 27.8], [5.1, 4.2, 29.09], [1.76, 4.14, 29.11], [6.86, 0.02, 28.83], [3.4, 5.6, 30.51], [6.82, 2.77, 30.49], [5.8, 5.14, 52.88], [4.66, 7.15, 52.3], [3.52, 5.15, 50.19], [5.81, 5.15, 48.09], [4.67, 7.15, 47.44], [5.8, 5.15, 45.64], [4.66, 7.15, 44.99], [3.52, 5.15, 42.89], [5.81, 5.15, 40.8], [4.67, 7.15, 40.14], [5.8, 5.15, 38.35], [4.66, 7.15, 37.68], [3.53, 5.14, 35.6], [5.78, 5.14, 33.43], [4.74, 7.2, 32.96], [5.8, 1.14, 52.88], [4.66, 3.14, 52.3], [3.52, 1.14, 50.19], [5.81, 1.14, 48.09], [4.67, 3.15, 47.44], [5.8, 1.14, 45.64], [4.66, 3.14, 44.99], [3.52, 1.14, 42.89], [5.81, 1.14, 40.8], [4.67, 3.15, 40.14], [5.8, 1.14, 38.35], [4.66, 3.14, 37.68], [3.51, 1.15, 35.63], [5.83, 1.14, 33.52], [4.62, 3.07, 33.01], [2.37, 7.15, 52.88], [1.22, 1.14, 52.3], [0.09, 7.15, 50.19], [2.38, 7.15, 48.09], [1.24, 1.14, 47.44], [2.37, 7.15, 45.64], [1.23, 1.14, 44.99], [0.09, 7.15, 42.89], [2.38, 7.15, 40.8], [1.24, 1.14, 40.14], [2.37, 7.15, 38.35], [1.23, 1.14, 37.68], [0.09, 7.14, 35.63], [2.39, 7.17, 33.5], [1.31, 1.1, 32.95], [2.37, 3.14, 52.88], [1.22, 5.14, 52.3], [0.09, 3.15, 50.19], [2.38, 3.15, 48.09], [1.24, 5.15, 47.44], [2.37, 3.14, 45.64], [1.23, 5.15, 44.99], [0.09, 3.14, 42.89], [2.38, 3.15, 40.8], [1.24, 5.15, 40.14], [2.37, 3.14, 38.35], [1.23, 5.15, 37.68], [0.11, 3.16, 35.6], [2.37, 3.18, 33.4], [1.16, 5.22, 32.99]], "relaxed_positions_A": [[3.43, 1.29, 7.68], [6.86, 6.47, 7.6], [1.67, 7.83, 9.01], [5.19, 7.83, 9.01], [3.43, 3.82, 9.28], [6.86, 1.38, 10.39], [3.43, 6.61, 10.6], [6.86, 5.33, 11.55], [3.43, 2.45, 11.69], [5.15, 4.01, 13.04], [1.72, 4.01, 13.04], [0.0, 0.0, 13.04], [3.43, 5.49, 14.41], [0.0, 2.64, 14.53], [3.43, 1.36, 15.57], [0.0, 6.53, 15.69], [1.72, 0.0, 17.05], [5.15, 0.0, 17.05], [3.43, 4.01, 17.05], [0.0, 1.48, 18.41], [3.43, 6.65, 18.53], [0.0, 5.37, 19.57], [3.43, 2.52, 19.69], [5.15, 4.01, 21.06], [1.72, 4.01, 21.06], [0.0, 0.0, 21.06], [3.43, 5.49, 22.42], [0.0, 2.64, 22.54], [3.43, 1.36, 23.58], [0.0, 6.53, 23.7], [1.72, 0.0, 25.07], [5.15, 0.0, 25.07], [3.43, 4.01, 25.07], [6.86, 1.51, 26.46], [3.43, 6.68, 26.56], [0.0, 5.41, 27.46], [3.43, 2.59, 27.7], [5.09, 4.2, 29.04], [1.74, 4.15, 29.06], [6.85, 0.12, 28.85], [3.39, 5.59, 30.41], [6.81, 2.72, 30.4], [5.81, 5.15, 52.93], [4.67, 7.15, 52.35], [3.53, 5.15, 50.24], [5.82, 5.15, 48.14], [4.68, 7.16, 47.49], [5.81, 5.15, 45.7], [4.67, 7.15, 45.04], [3.53, 5.15, 42.94], [5.82, 5.15, 40.85], [4.68, 7.16, 40.2], [5.81, 5.15, 38.4], [4.68, 7.16, 37.75], [3.53, 5.15, 35.66], [5.81, 5.15, 33.57], [4.73, 7.19, 33.0], [5.81, 1.14, 52.93], [4.67, 3.14, 52.35], [3.53, 1.14, 50.24], [5.82, 1.14, 48.14], [4.68, 3.15, 47.49], [5.81, 1.14, 45.7], [4.67, 3.15, 45.04], [3.53, 1.14, 42.94], [5.82, 1.14, 40.85], [4.68, 3.15, 40.2], [5.81, 1.14, 38.4], [4.68, 3.15, 37.75], [3.53, 1.15, 35.66], [5.84, 1.14, 33.61], [4.67, 3.11, 33.03], [2.38, 7.15, 52.93], [1.24, 1.14, 52.35], [0.1, 7.16, 50.24], [2.39, 7.16, 48.14], [1.25, 1.14, 47.49], [2.38, 7.15, 45.7], [1.24, 1.14, 45.04], [0.1, 7.15, 42.94], [2.39, 7.16, 40.85], [1.25, 1.14, 40.2], [2.38, 7.15, 38.4], [1.25, 1.14, 37.75], [0.11, 7.15, 35.67], [2.4, 7.16, 33.57], [1.3, 1.11, 32.98], [2.38, 3.14, 52.93], [1.24, 5.15, 52.35], [0.1, 3.15, 50.24], [2.39, 3.15, 48.14], [1.25, 5.15, 47.49], [2.38, 3.15, 45.7], [1.24, 5.15, 45.04], [0.1, 3.15, 42.94], [2.39, 3.15, 40.85], [1.25, 5.15, 40.2], [2.38, 3.15, 38.4], [1.25, 5.15, 37.75], [0.12, 3.15, 35.66], [2.4, 3.15, 33.53], [1.19, 5.17, 32.99]], "largest_force_eV_per_A": 0.079}, "run_times": ["structure search with the learned potential PET-MAD and D3 (102 atoms): 171 s on 16 vCPUs (AMD EPYC).", "r²SCAN+rVV10 potentials and edges of a bulk crystal in our DFT code, 2 runs (5 to 7 atoms): 5 to 7 s each on 16 vCPUs (AMD EPYC, Intel Xeon).", "HSE06 band edges of a bulk crystal in our DFT code, 2 runs (5 to 7 atoms): 7 to 8 s each on 16 vCPUs (AMD EPYC).", "r²SCAN+rVV10 relaxation of a slab in our DFT code, 3 runs (42 to 102 atoms): 53 to 340 s each on 16 vCPUs (Intel Xeon).", "r²SCAN+rVV10 single point of a slab in our DFT code, 3 runs (42 to 102 atoms): 65 to 516 s each on 16 vCPUs (Intel Xeon)."]}